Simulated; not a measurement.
{"material": "amorphous Al₄₂Si₃₆Y₁₅Ti₇ oxynitride with 31% N", "family": "silicate, aluminate and oxynitride glasses", "design": {"Al": 42, "Mg": 0, "Sr": 0, "La": 0, "Y": 15, "Sc": 0, "Ta": 0, "Ti": 7, "nitrogen": 31}, "nominal_atomic_percent": {"Al": 16.9, "Si": 14.49, "Y": 6.04, "Ti": 2.82, "O": 41.23, "N": 18.52}, "method": "One small cell of this glass, which a learned potential quenched from the melt. r²SCAN in the DFT code relaxed the atoms without spin, in a cell whose volume the potential had set, and HSE06 was run on the result. A gap lies between a cell's highest filled and lowest empty levels at Γ, so tail and defect states count. The formation energy is from the elements' crystals and O₂ and N₂ molecules, with no correction. The quench is many orders of magnitude faster than any real melt's, and the glass has no hydrogen or pores, so a deposited film may be denser or lighter. This composition may crystallise, unmix or lose nitrogen when it is really melted.", "check_against_measurements": "None of these values has been checked against measurements.", "atoms_in_the_cell": {"Al": 14, "N": 15, "O": 34, "Si": 12, "Ti": 2, "Y": 5}, "shows_crystalline_order": false, "formation_energy_ev_per_atom": -2.544, "r2scan_gap_ev": 2.429, "hse06_gap_ev": 3.624, "relaxation": {"converged": true, "steps": 9, "energy_change_ev": -0.122, "largest_force_left_ev_per_angstrom": 0.035}, "structure_from_the_learned_potential": {"cubic_cell_side_angstrom": 10.029, "positions_angstrom": {"Al": [[4.148, 7.202, 2.332], [7.37, 5.384, 8.078], [8.972, 1.187, 0.712], [0.343, 8.321, 4.376], [6.688, 2.099, 1.31], [6.955, 2.344, 8.22], [8.307, 0.238, 3.176], [1.128, 1.218, 4.007], [9.452, 5.627, 5.354], [8.979, 8.548, 0.421], [4.907, 3.86, 2.27], [6.415, 5.575, 0.933], [9.088, 3.165, 3.38], [1.028, 3.729, 1.499]], "N": [[1.761, 5.359, 0.901], [7.932, 3.772, 8.702], [3.144, 3.38, 1.616], [3.691, 4.773, 8.934], [9.443, 6.818, 3.917], [3.025, 0.706, 0.708], [9.504, 6.931, 0.994], [0.005, 2.997, 7.191], [7.207, 1.236, 9.735], [0.245, 2.543, 0.088], [4.604, 5.623, 1.502], [8.399, 4.098, 4.922], [8.214, 1.909, 2.327], [2.927, 9.466, 8.573], [1.107, 7.327, 8.787]], "O": [[1.116, 5.127, 5.511], [5.887, 4.965, 7.086], [1.957, 1.683, 5.602], [2.77, 7.457, 6.524], [5.406, 8.306, 2.883], [5.305, 9.258, 10.017], [0.011, 8.405, 6.143], [0.124, 9.919, 0.181], [4.886, 4.04, 3.992], [9.465, 1.8, 4.816], [4.476, 9.109, 5.236], [10.027, 9.863, 3.543], [7.92, 8.731, 8.999], [0.867, 2.846, 3.115], [8.348, 6.185, 6.756], [2.041, 8.722, 4.348], [3.266, 8.05, 1.088], [7.56, 1.922, 6.626], [3.671, 6.714, 4.049], [6.845, 6.263, 9.461], [5.148, 1.828, 2.146], [6.333, 3.797, 1.181], [5.191, 2.57, 7.907], [7.143, 9.736, 4.437], [6.405, 7.47, 5.305], [9.482, 4.565, 2.229], [3.521, 4.103, 6.441], [8.126, 9.489, 1.605], [6.122, 9.85, 7.624], [2.832, 1.345, 3.368], [7.309, 5.982, 2.45], [0.653, 0.396, 7.639], [0.212, 5.013, 8.922], [2.404, 2.076, 8.114]], "Si": [[5.88, 8.691, 4.349], [1.201, 1.819, 7.033], [6.614, 9.731, 9.196], [0.657, 6.251, 0.0], [3.246, 7.945, 5.034], [4.589, 4.109, 7.688], [9.564, 3.512, 8.818], [3.505, 1.702, 1.959], [8.772, 2.749, 5.967], [8.959, 6.153, 2.426], [3.343, 4.866, 0.548], [3.665, 9.242, 0.106]], "Ti": [[1.608, 0.904, 9.507], [1.468, 8.559, 7.58]], "Y": [[7.907, 8.473, 6.678], [2.678, 3.877, 4.459], [1.986, 5.466, 7.479], [6.406, 5.329, 4.848], [4.167, 0.697, 7.101]]}}, "structure_relaxed_by_dft": {"cubic_cell_side_angstrom": 10.029, "positions_angstrom": {"Al": [[4.134, 7.212, 2.32], [7.368, 5.373, 8.086], [8.992, 1.25, 0.689], [0.302, 8.338, 4.375], [6.677, 2.095, 1.326], [6.983, 2.346, 8.236], [8.267, 0.209, 3.141], [1.126, 1.17, 4.013], [9.461, 5.616, 5.339], [8.979, 8.571, 0.442], [4.89, 3.878, 2.26], [6.408, 5.583, 0.926], [9.101, 3.157, 3.383], [1.055, 3.741, 1.507]], "N": [[1.764, 5.383, 0.89], [7.958, 3.78, 8.71], [3.135, 3.386, 1.621], [3.706, 4.774, 8.928], [9.431, 6.817, 3.914], [3.048, 0.691, 0.69], [9.484, 6.928, 0.979], [0.027, 2.995, 7.191], [7.234, 1.246, 9.748], [0.278, 2.571, 0.07], [4.606, 5.634, 1.503], [8.418, 4.082, 4.924], [8.225, 1.895, 2.324], [2.968, 9.453, 8.557], [1.081, 7.357, 8.764]], "O": [[1.129, 5.108, 5.497], [5.905, 4.911, 7.079], [1.975, 1.655, 5.619], [2.735, 7.456, 6.503], [5.407, 8.294, 2.88], [5.341, 9.257, 0.037], [9.997, 8.418, 6.137], [0.119, 9.958, 0.236], [4.887, 4.057, 3.985], [9.497, 1.79, 4.844], [4.46, 9.114, 5.223], [9.989, 9.856, 3.502], [7.938, 8.748, 8.996], [0.87, 2.836, 3.126], [8.335, 6.174, 6.752], [1.992, 8.828, 4.423], [3.248, 8.052, 1.071], [7.573, 1.932, 6.637], [3.582, 6.773, 4.013], [6.815, 6.259, 9.443], [5.132, 1.817, 2.148], [6.319, 3.795, 1.181], [5.205, 2.557, 7.953], [7.128, 9.713, 4.432], [6.392, 7.458, 5.302], [9.493, 4.565, 2.23], [3.536, 4.068, 6.441], [8.042, 9.427, 1.61], [6.108, 9.848, 7.658], [2.828, 1.326, 3.352], [7.309, 5.971, 2.444], [0.676, 0.387, 7.677], [0.228, 5.057, 8.883], [2.42, 2.068, 8.127]], "Si": [[5.871, 8.673, 4.345], [1.213, 1.81, 7.049], [6.633, 9.737, 9.22], [0.648, 6.272, 10.024], [3.2, 7.984, 5.02], [4.597, 4.087, 7.695], [9.594, 3.542, 8.808], [3.499, 1.706, 1.946], [8.793, 2.738, 5.972], [8.956, 6.149, 2.42], [3.347, 4.895, 0.537], [3.698, 9.23, 0.088]], "Ti": [[1.621, 0.917, 9.519], [1.47, 8.563, 7.56]], "Y": [[7.909, 8.424, 6.687], [2.682, 3.834, 4.466], [2.009, 5.464, 7.463], [6.426, 5.306, 4.864], [4.174, 0.705, 7.107]]}}, "run_times": ["a learned potential's quench at 7 K/ps in LAMMPS, 4 melts to a run, 4 runs (400 atoms): 2,857 to 3,381 s each on 4 vCPUs (Intel Xeon).", "a learned potential's quench of 6 small cells in LAMMPS (82 atoms): 317 s on 4 vCPUs (AMD EPYC).", "r²SCAN relaxation, 6 runs (77 to 82 atoms): 22 to 135 s each on 16 vCPUs (AMD EPYC).", "r²SCAN single point, 6 runs (77 to 82 atoms): 9 to 19 s each on 16 vCPUs (AMD EPYC, Intel Xeon).", "HSE06 single point, 6 runs (77 to 82 atoms): 14 to 26 s each on 16 vCPUs (AMD EPYC, Intel Xeon)."]}